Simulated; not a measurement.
{"formula": "Al2B24C", "space_group": "Pnn2", "property": "plasma frequency and Fermi velocity", "method": {"name": "r²SCAN", "program": "The DFT code and BoltzTraP2 26.3.1", "known_error": "In our tests on 28 metals, its plasma frequencies missed the measured ones by 13% in the median and were mostly too high, most of all in the magnets Fe and FeSn, at 1.7 and 2.6 times the measured."}, "notes": ["BoltzTraP2 interpolated the bands from 401 irreducible k-points. The sums over the Fermi surface are at 300 K, without spin–orbit coupling. The plasma frequency is Drude's, unscreened. All electrons are taken to have one mean free path λ, which isn't calculated. Correlations that make electrons heavier are left out."], "structure": {"cell": {"a": 8.886, "b": 8.892, "c": 5.09}, "sites": [["Al", "2a", 0, 0, 0], ["Al", "2b", 0, 0.5, 0.3148], ["B", "4c", 0.0813, 0.2381, 0.9747], ["B", "4c", 0.0818, 0.3286, 0.6552], ["B", "4c", 0.0872, 0.779, 0.1459], ["B", "4c", 0.0927, 0.6942, 0.4731], ["B", "4c", 0.12, 0.1326, 0.6813], ["B", "4c", 0.1252, 0.887, 0.4396], ["B", "4c", 0.1749, 0.4233, 0.9601], ["B", "4c", 0.1886, 0.5981, 0.1436], ["B", "4c", 0.2287, 0.0953, 0.9736], ["B", "4c", 0.2312, 0.9263, 0.1452], ["B", "4c", 0.2416, 0.2553, 0.4727], ["B", "4c", 0.249, 0.7659, 0.6455], ["C", "2a", 0, 0, 0.5724]], "relaxed_in": "r²SCAN", "starting_structure": "a guess, made by putting other elements into another crystal's structure, and relaxing or resizing it with learned potentials"}, "values": {"plasma_frequency_eV": 1.87, "rms_fermi_velocity_1e5_m_per_s": 2.52, "resistivity_times_mean_free_path_1e-16_ohm_m2": 39.6, "lowest_plasma_frequency_eV": 1.59, "highest_plasma_frequency_eV": 2.09, "resistivity_times_mean_free_path_along_best_axis_1e-16_ohm_m2": 32.3, "resistivity_times_mean_free_path_along_worst_axis_1e-16_ohm_m2": 52.4}, "ground_state": {"method": "r²SCAN", "program": "dft", "energy_above_hull_meV_per_atom": 57, "magnetic_order": "none"}, "notes_on_the_results": {"notes": ["The plasma frequency is 2.09 eV along c, 1.90 along a and 1.59 along b, with a root mean square of 1.87. On their own k-mesh, these sums have 0.16 states per eV and atom at the Fermi level.", "The resistivity times λ is 32.3 × 10⁻¹⁶ Ω m² along c, 38.9 along a and 52.4 along b, with a harmonic mean of 39.6.", "The remaining notes are on the crystal's structure and ground state.", "The crystal's relaxation began in space group Pc with 54 atoms in the primitive cell, and ended within 0.03 Å of the higher symmetry of space group Pnn2.", "The ground state's Fermi level lies about 0.7 eV above a gap of about 2.3 eV, with 4 electrons between them for every 54 atoms."]}, "run_times": {"this_property": ["r²SCAN single point with band energies, 5 runs (54 atoms, 128 k-points): from 54 s (bands at 64 k-points) to 2.1 min (bands at 401 k-points) on 16 vCPUs (AMD EPYC), summing to 8.1 min.", "BoltzTraP2, band interpolation and Boltzmann transport, 3 runs (54 atoms, 7 bands): from 2 s (64 irreducible k-points) to 4 s (401 irreducible k-points) on 4 vCPUs (AMD EPYC), summing to 9 s.", "Together these used 2.2 vCPU-hours."]}}